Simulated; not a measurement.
{"material": "Pnma Cr₃C(011) on I-42m Cu₂HgGeS₄(110)", "family": "metals on semiconductors and insulators", "design": {"substrate": "Cu2HgGeS4", "film": "Cr3C", "fit": 1}, "method": "One abrupt interface between two stoichiometric slabs in vacuum, at 0 K, with the film strained to the substrate. Indices are on the axes of each space group's standard setting. Each crystal was relaxed beforehand in r²SCAN+rVV10 in VASP. The learned potential PET-MAD ranked its faces and endings, and with D3 chose the arrangement, and but for magnetic metals and some other magnets set the film's thinning and inner displacements and each slab's far face, which DFT holds as they are. r²SCAN+rVV10 in our DFT code (PAW, 480 eV, dipole correction) relaxed up to 6 Å on each side of the interface, and the same atoms of each slab alone, for up to three pairs of endings. The values are those of the pair with the highest work of separation less the cost of its two cuts, which is the potential's less what the bare slabs gain in DFT. Band edges are those of the unstrained bulk crystals in HSE06, plus any spin–orbit shift from r²SCAN in VASP, lined up by the atoms' potentials in each slab's middle, and followed to the interface along any field there.", "check_against_measurements": {"summary": "The barriers were compared with published measurements on 249 pairs, whatever face was measured and with a pair's two barriers related by its measured gap, and were 0.45 eV off for electrons and 0.53 for holes (root mean square), with the largest misses on wide gaps. Their differences between two substrates under one metal beat predicting none, though for electrons only narrowly without the gaps of over 5 eV, but those between two metals on one substrate didn't: they were 0.44 eV off against 0.38, though 70% of those measured at 0.2 eV or more had the right sign. The works were compared with those of 62 pairs, mostly from liquid drops on ceramics or glass and then raised by 28% (the median by which the solid metals' calculated surface energies exceed their liquids' measured surface tensions), and were 0.76 J/m² too high on average, most of all on nitrides, SiC and diamond, and their differences were worse than predicting none (1.04 against 0.54 J/m²). The dipole is unchecked. Where two metals' barriers were calculated to differ by 0.65 eV or more, the measured difference was typically a third of that, so a ranking of metals is the calculation's, and may not hold in real contacts. The 25 electron barriers that were calculated at 0.6 eV or less, with 1.5 eV or more for holes, were 0.5 eV too low on average. About a fifth of the library was added after this comparison: most of its magnets, ordered alloys and semimetals, every crystal of over 24 atoms, and those with Pr, Nd or a noble gas. Eleven electron barriers with those metals, seven of them Cr's, were then 0.77 eV off, or 0.43 without Cr on BN, which was 2.2 eV too low. Three more were stopped unfinished.", "properties": {"electron barrier": {"bar": "missed, with an error in a change of substrate of 0.63 eV, against a bar of 0.40 and 1.31 for predicting no change", "least_change_taken_as_resolved": "0.65 eV"}, "hole barrier": {"bar": "missed, with an error in a change of substrate of 0.80 eV, against a bar of 0.40 and 1.71 for predicting no change", "least_change_taken_as_resolved": "0.8 eV"}}, "failed": {"a barrier's change between two metals on one substrate": "an error of 0.44 eV, against a bar of 0.40 and 0.38 for predicting no change", "work of separation": "an error in a change of 1.04 J/m², against a bar of 0.45 and 0.54 for predicting no change"}}, "known_limit": "Against measurements of liquid metals on crystals with a gap, this method's works of separation did worse than predicting no change. They are those of ideal, clean faces, and can be many times the measured ones, above all on diamond, SiC and nitrides. Our DFT code often warns that a k-mesh, which is shifted off Γ, lacks the crystal's symmetry. For 107 bulk crystals with that warning, the HSE06 gaps were within 0.1 eV of VASP's. Its effect on the slabs is untested.", "warnings": ["Spin–orbit coupling may close or invert Cu₂HgGeS₄'s gap, which these edges don't allow for, so they may be out by a few tenths of an eV.", "Nothing tests how far the two crystals would react in time, or whether this interface could be grown. Other faces, endings or oxygen contents can give very different values."], "caution": "Some of these results are doubtful; see the notes after them.", "substrate": {"formula": "Cu2HgGeS4", "space_group": "I-42m", "lattice_lengths_A": [5.491, 5.491, 10.44], "face": "(110)", "cells_in_the_ending": 1, "outer_planes_before_relaxing": "CuS, HgGeS₂ at 1.9 Å (the cut goes through a plane of Cu₂S₂, and leaves it partly filled, with CuS)", "on_the_relaxed_bare_face": "each element's outermost atom lies at a depth of 0.0 Å for S, 0.8 Å for Cu, 1.9 Å for Ge and 2.4 Å for Hg", "hse06_gap_eV": 1.08, "r2scan_rvv10_gap_without_spin_orbit_coupling_eV": 0.31, "spin_orbit_coupling_included": true, "bare_ionisation_energy_eV": 6.08, "bare_electron_affinity_eV": 5.0}, "film": {"formula": "Cr3C", "space_group": "Pnma", "lattice_lengths_A": [5.187, 6.558, 4.47], "face": "(011)", "cells_in_the_ending": 1, "outer_planes_before_relaxing": "Cr₂C₂, Cr₂ at 0.7 Å, Cr₂ at 1.1 Å, Cr₂ at 1.8 Å", "on_the_relaxed_bare_face": "each element's outermost atom lies at a depth of 0.0 Å for Cr and 0.3 Å for C", "note": "The lattice lengths are the unstrained crystal's, and the bare levels the strained film's.", "bare_work_function_eV": 4.21}, "fit": "2 cells of Cr₃C(011) on 2 of Cu₂HgGeS₄(110), with [01-1] along [1-10], in 81.1 Å² and 224 atoms; the film is strained by +0.6% and −2.1% in the plane and +1.2% along its normal", "values": {"electron_barrier_eV": 0.32, "hole_barrier_eV": 0.76, "work_of_separation_J_per_m2": 2.69, "shortest_distance_across_A": 2.19, "interface_dipole_eV": -1.12}, "standard_errors": {}, "definitions": {"electron_barrier_eV": "The substrate's conduction edge less the Fermi level.", "hole_barrier_eV": "The Fermi level less the substrate's valence edge.", "work_of_separation_J_per_m2": "The energy to part the interface into two relaxed slabs, with the film still strained.", "shortest_distance_across_A": "The shortest distance between an atom of the substrate and one of the film.", "interface_dipole_eV": "How far joining raises the film's levels against the substrate's, from where a common vacuum level puts them."}, "search": ["the learned potential PET-MAD, with D3's dispersion, relaxed 64 placings of 2 pairs of endings, and has a work of separation of 2.69 J/m² for this one", "Cu₂HgGeS₄ ends, before relaxing and in one cell of its face, in CuS, HgGeS₂ at 1.9 Å (the cut goes through a plane of Cu₂S₂, and leaves it partly filled, with CuS)", "Cr₃C ends, before relaxing and in one cell of its face, in Cr₂C₂, Cr₂ at 0.7 Å, Cr₂ at 1.1 Å, Cr₂ at 1.8 Å"], "other_endings": ["in the same DFT with Cr₃C ending in Cr₂, Cr₂ at 0.4 Å, Cr₂C₂ at 1.0 Å, Cr₂C₂ at 2.0 Å, which ranks 0.10 J/m² behind: electron barrier 0.35 eV, hole barrier 0.74 eV, dipole −0.63 eV and work of separation 2.81 J/m², with a bare work function of 4.72 eV for Cr₃C and Cr–S nearest across (its joined cell's furthest atom, of Cu, moved 1.97 Å; less sure, for a rearranged joined cell and the start of a reaction or of mixing)"], "bonding": "shortest distance across 2.19 Å (Cr–S, the film's atom first); contacts within 1.17 times their covalent radii and 0.7 Å of both atoms' shortest: Cr–S 14.8 per nm² at 2.19–2.60 Å, C–Cu 1.2 per nm² at 2.20 Å, Cr–Cu 9.9 per nm² at 2.38–2.77 Å, Cr–Ge 1.2 per nm² at 2.67 Å, Cr–Hg 4.9 per nm² at 2.69–2.94 Å", "structure": {"cell_A": [[4.635, 6.231, 0.0], [-8.377, 6.231, 0.0], [0.0, 0.0, 51.2]], "symbols": "Cu S Hg Ge S S S Cu Cu S Hg Ge S S S Cu Cu S Hg Ge S S S Cu Cu S Hg Ge S S S Cu Cu S Hg Ge S S S Cu Cu S Hg Ge S S S Cu Cu S Hg Ge S S S Cu Cu S Hg Ge S S S Cu Cu S Hg Ge S S S Cu Cu S Hg Ge S S S Cu Cu S Hg Ge S S S Cu Cu S Hg Ge S S S Cu Cr Cr C C Cr Cr Cr Cr Cr Cr Cr Cr C C Cr Cr Cr Cr C C Cr Cr Cr Cr Cr Cr Cr Cr C C Cr Cr Cr Cr C C Cr Cr Cr Cr Cr Cr Cr Cr C C Cr Cr Cr Cr C C Cr Cr Cr Cr Cr Cr Cr Cr C C Cr Cr Cr Cr C C Cr Cr Cr Cr Cr Cr Cr Cr C C Cr Cr Cr Cr C C Cr Cr Cr Cr Cr Cr Cr Cr C C Cr Cr Cr Cr C C Cr Cr Cr Cr Cr Cr Cr Cr C C Cr Cr Cr Cr C C Cr Cr Cr Cr Cr Cr Cr Cr C C Cr Cr", "substrate_atoms": 96, "positions_from_the_learned_potential_A": [[-4.66, 6.71, 7.49], [-2.72, 6.94, 6.7], [-5.64, 9.33, 9.1], [4.58, 6.24, 8.58], [-6.25, 6.87, 8.88], [-3.46, 10.24, 8.58], [-2.96, 7.06, 10.45], [-1.0, 3.14, 10.61], [1.45, 6.19, 10.73], [1.16, 3.95, 10.87], [-8.38, 6.23, 12.61], [-6.06, 9.35, 12.61], [-3.88, 9.9, 12.61], [-5.97, 7.1, 12.61], [1.18, 3.96, 14.36], [-5.12, 6.23, 14.55], [-0.94, 3.12, 14.55], [-3.01, 7.08, 14.75], [-6.06, 9.35, 16.5], [-8.38, 6.23, 16.5], [-6.2, 6.79, 16.5], [-3.65, 10.22, 16.5], [-3.01, 7.08, 18.24], [-0.94, 3.12, 18.44], [-5.12, 6.23, 18.44], [1.18, 3.96, 18.63], [0.0, 0.0, 20.38], [-6.06, 9.35, 20.38], [-3.88, 9.9, 20.38], [-5.97, 7.1, 20.38], [1.18, 3.96, 22.13], [-5.12, 6.23, 22.32], [-0.94, 3.12, 22.32], [-3.01, 7.08, 22.51], [-6.06, 9.35, 24.26], [0.0, 0.0, 24.26], [-6.2, 6.79, 24.26], [-3.65, 10.22, 24.26], [-3.09, 7.08, 25.98], [-0.98, 3.02, 26.25], [1.44, 6.21, 26.15], [1.09, 3.98, 26.22], [3.87, 6.42, 28.84], [2.28, 3.08, 27.87], [-4.04, 10.14, 28.11], [-6.13, 7.13, 28.12], [1.02, 4.26, 29.44], [-1.43, 9.52, 29.69], [1.84, 6.71, 7.49], [-0.85, 0.71, 6.7], [-3.77, 3.1, 9.1], [-1.93, 6.24, 8.58], [0.25, 6.87, 8.88], [-1.59, 4.01, 8.58], [-1.09, 0.83, 10.45], [-2.87, 9.37, 10.61], [-5.05, 6.19, 10.73], [-0.72, 10.18, 10.87], [-1.87, 6.23, 12.61], [0.45, 9.35, 12.61], [-2.01, 3.67, 12.61], [0.54, 7.1, 12.61], [-0.69, 10.19, 14.36], [1.38, 6.23, 14.55], [-2.81, 9.35, 14.55], [3.5, 7.08, 14.75], [-4.19, 3.12, 16.5], [-1.87, 6.23, 16.5], [0.31, 6.79, 16.5], [-1.78, 3.98, 16.5], [3.5, 7.08, 18.24], [-2.81, 9.35, 18.44], [1.38, 6.23, 18.44], [-5.32, 3.96, 18.63], [-1.87, 6.23, 20.38], [-4.19, 3.12, 20.38], [-2.01, 3.67, 20.38], [0.54, 7.1, 20.38], [-5.32, 3.96, 22.13], [1.38, 6.23, 22.32], [-2.81, 9.35, 22.32], [-1.14, 0.84, 22.51], [0.45, 9.35, 24.26], [-1.87, 6.23, 24.26], [0.31, 6.79, 24.26], [-1.78, 3.98, 24.26], [3.56, 7.0, 26.08], [-2.81, 9.4, 26.24], [-5.19, 6.18, 26.24], [-0.68, 10.16, 26.4], [-2.15, 7.51, 28.29], [0.43, 9.32, 28.25], [-2.14, 3.99, 27.98], [0.66, 7.07, 28.09], [-3.56, 5.94, 29.99], [-0.61, 2.75, 29.0], [-2.97, 7.5, 44.5], [-4.54, 3.84, 44.5], [-4.35, 5.79, 44.23], [-1.17, 8.26, 44.22], [-4.63, 9.56, 43.88], [-6.29, 5.95, 43.89], [-2.59, 5.3, 43.49], [-2.14, 9.81, 43.49], [-3.92, 11.81, 42.89], [-4.34, 7.28, 42.89], [-1.86, 7.61, 42.32], [-4.77, 4.94, 42.33], [-2.17, 11.15, 41.99], [-5.48, 8.77, 42.0], [-3.66, 9.57, 41.64], [-6.57, 6.9, 41.64], [-1.33, 9.57, 40.91], [-3.04, 6.01, 40.91], [-2.83, 8.01, 40.56], [-4.12, 4.12, 40.57], [-3.13, 11.52, 40.22], [-4.85, 7.96, 40.22], [-1.07, 7.4, 39.72], [-5.21, 5.63, 39.73], [-7.01, 7.55, 39.06], [-2.88, 9.36, 39.06], [-0.31, 9.67, 38.58], [-3.23, 6.99, 38.6], [-5.25, 6.95, 38.2], [-4.0, 10.84, 38.19], [-6.78, 5.37, 37.91], [-5.06, 8.93, 37.91], [-4.47, 5.35, 37.15], [-1.56, 8.03, 37.15], [-1.37, 10.01, 36.85], [-2.62, 6.12, 36.87], [-6.31, 7.28, 36.48], [-3.38, 9.96, 36.46], [-4.24, 3.17, 36.0], [-3.74, 7.6, 36.0], [-5.55, 9.56, 35.34], [-6.04, 5.1, 35.33], [-3.47, 5.43, 34.82], [-1.77, 9.0, 34.82], [-3.78, 8.95, 34.52], [-7.13, 6.6, 34.49], [-5.29, 7.38, 34.14], [-3.55, 10.94, 34.13], [-2.94, 7.39, 33.43], [-4.68, 3.83, 33.42], [-4.43, 5.81, 33.07], [-1.13, 8.19, 33.03], [-4.76, 9.36, 32.79], [-6.48, 5.78, 32.72], [-2.66, 5.2, 32.14], [-2.3, 9.62, 32.12], [-4.01, 11.65, 31.57], [-4.48, 7.21, 31.62], [-1.95, 7.41, 31.08], [-4.99, 4.79, 31.23], [-2.26, 11.15, 30.79], [-5.49, 8.7, 30.91], [-3.82, 9.51, 30.41], [-6.76, 6.88, 30.42], [1.22, 4.39, 44.5], [-0.35, 0.72, 44.5], [-0.16, 2.67, 44.23], [3.02, 5.15, 44.22], [-0.45, 6.45, 43.88], [-2.1, 2.83, 43.89], [1.6, 2.18, 43.49], [2.04, 6.69, 43.49], [0.27, 8.69, 42.89], [-0.16, 4.17, 42.89], [2.32, 4.5, 42.32], [-0.58, 1.82, 42.33], [2.02, 8.03, 41.99], [-1.29, 5.65, 42.0], [0.53, 6.45, 41.64], [-2.38, 3.78, 41.64], [2.86, 6.45, 40.91], [1.15, 2.89, 40.91], [1.36, 4.89, 40.56], [0.07, 1.01, 40.57], [1.05, 8.41, 40.22], [-0.66, 4.85, 40.22], [3.12, 4.28, 39.72], [-1.02, 2.52, 39.73], [-2.82, 4.44, 39.06], [1.31, 6.25, 39.06], [3.88, 6.56, 38.58], [0.95, 3.88, 38.6], [-1.06, 3.83, 38.2], [0.19, 7.72, 38.19], [-2.59, 2.25, 37.91], [-0.87, 5.81, 37.91], [-0.28, 2.23, 37.15], [2.63, 4.91, 37.15], [2.82, 6.89, 36.85], [1.56, 3.0, 36.87], [-2.12, 4.17, 36.48], [0.81, 6.84, 36.46], [-0.05, 0.06, 36.0], [0.45, 4.48, 36.0], [-1.36, 6.45, 35.34], [-1.85, 1.98, 35.33], [0.7, 2.32, 34.82], [2.41, 5.88, 34.85], [0.4, 5.84, 34.51], [-2.94, 3.48, 34.49], [-1.1, 4.29, 34.11], [0.62, 7.84, 34.13], [1.22, 4.28, 33.43], [-0.51, 0.73, 33.44], [-0.25, 2.7, 33.01], [3.06, 5.09, 33.1], [-0.54, 6.26, 32.75], [-2.28, 2.71, 32.73], [1.48, 2.0, 32.18], [1.93, 6.59, 32.19], [0.17, 8.58, 31.53], [-0.26, 3.99, 31.44], [2.26, 4.33, 31.26], [-0.78, 1.61, 31.16], [1.92, 8.07, 30.89], [-1.09, 5.66, 30.93], [0.6, 6.31, 30.33], [-2.57, 3.75, 30.4]], "relaxed_positions_A": [[-4.66, 6.71, 7.49], [-2.72, 6.94, 6.7], [-5.64, 9.33, 9.1], [4.58, 6.24, 8.58], [-6.25, 6.87, 8.88], [-3.46, 10.24, 8.58], [-2.96, 7.06, 10.45], [-1.0, 3.14, 10.61], [1.45, 6.19, 10.73], [1.16, 3.95, 10.87], [-8.38, 6.23, 12.61], [-6.06, 9.35, 12.61], [-3.88, 9.9, 12.61], [-5.97, 7.1, 12.61], [1.18, 3.96, 14.36], [-5.12, 6.23, 14.55], [-0.94, 3.12, 14.55], [-3.01, 7.08, 14.75], [-6.06, 9.35, 16.5], [-8.38, 6.23, 16.5], [-6.2, 6.79, 16.5], [-3.65, 10.22, 16.5], [-3.01, 7.08, 18.24], [-0.94, 3.12, 18.44], [-5.12, 6.23, 18.44], [1.18, 3.96, 18.63], [0.0, 0.0, 20.38], [-6.06, 9.35, 20.38], [-3.88, 9.9, 20.38], [-5.97, 7.1, 20.38], [1.18, 3.96, 22.13], [-5.12, 6.23, 22.32], [-0.94, 3.12, 22.32], [-3.01, 7.08, 22.51], [-6.06, 9.35, 24.26], [0.0, 0.0, 24.26], [-6.2, 6.79, 24.26], [-3.65, 10.22, 24.26], [-3.09, 7.06, 26.02], [-1.02, 2.98, 26.24], [1.44, 6.17, 26.13], [1.06, 3.93, 26.22], [3.81, 6.38, 28.91], [2.22, 3.03, 27.88], [-4.09, 10.06, 28.11], [-6.18, 7.07, 28.15], [1.0, 4.21, 29.48], [-1.26, 9.48, 29.79], [1.84, 6.71, 7.49], [-0.85, 0.71, 6.7], [-3.77, 3.1, 9.1], [-1.93, 6.24, 8.58], [0.25, 6.87, 8.88], [-1.59, 4.01, 8.58], [-1.09, 0.83, 10.45], [-2.87, 9.37, 10.61], [-5.05, 6.19, 10.73], [-0.72, 10.18, 10.87], [-1.87, 6.23, 12.61], [0.45, 9.35, 12.61], [-2.01, 3.67, 12.61], [0.54, 7.1, 12.61], [-0.69, 10.19, 14.36], [1.38, 6.23, 14.55], [-2.81, 9.35, 14.55], [3.5, 7.08, 14.75], [-4.19, 3.12, 16.5], [-1.87, 6.23, 16.5], [0.31, 6.79, 16.5], [-1.78, 3.98, 16.5], [3.5, 7.08, 18.24], [-2.81, 9.35, 18.44], [1.38, 6.23, 18.44], [-5.32, 3.96, 18.63], [-1.87, 6.23, 20.38], [-4.19, 3.12, 20.38], [-2.01, 3.67, 20.38], [0.54, 7.1, 20.38], [-5.32, 3.96, 22.13], [1.38, 6.23, 22.32], [-2.81, 9.35, 22.32], [-1.14, 0.84, 22.51], [0.45, 9.35, 24.26], [-1.87, 6.23, 24.26], [0.31, 6.79, 24.26], [-1.78, 3.98, 24.26], [3.57, 6.96, 26.09], [-2.87, 9.38, 26.24], [-5.21, 6.16, 26.26], [-0.72, 10.14, 26.39], [-2.1, 7.56, 28.33], [0.45, 9.27, 28.16], [-2.16, 3.99, 27.94], [0.68, 7.01, 28.09], [-3.49, 5.92, 30.03], [-0.69, 2.78, 29.05], [-2.88, 7.59, 44.54], [-4.45, 3.92, 44.54], [-4.26, 5.87, 44.27], [-1.08, 8.35, 44.26], [-4.55, 9.65, 43.92], [-6.21, 6.04, 43.93], [-2.5, 5.38, 43.53], [-2.06, 9.89, 43.53], [-3.83, 11.9, 42.93], [-4.26, 7.37, 42.94], [-1.78, 7.7, 42.36], [-4.68, 5.03, 42.37], [-2.08, 11.24, 42.03], [-5.39, 8.86, 42.04], [-3.57, 9.65, 41.68], [-6.48, 6.98, 41.68], [-1.24, 9.66, 40.95], [-2.96, 6.1, 40.95], [-2.74, 8.1, 40.6], [-4.03, 4.21, 40.61], [-3.05, 11.61, 40.26], [-4.76, 8.05, 40.26], [-0.98, 7.48, 39.76], [-5.12, 5.72, 39.77], [-6.92, 7.64, 39.1], [-2.79, 9.45, 39.1], [-0.22, 9.76, 38.62], [-3.15, 7.08, 38.64], [-5.16, 7.03, 38.24], [-3.91, 10.92, 38.23], [-6.69, 5.46, 37.95], [-4.97, 9.02, 37.95], [-4.38, 5.44, 37.19], [-1.47, 8.12, 37.19], [-1.28, 10.09, 36.89], [-2.54, 6.2, 36.91], [-6.23, 7.37, 36.52], [-3.29, 10.04, 36.5], [-4.15, 3.26, 36.04], [-3.65, 7.69, 36.04], [-5.49, 9.67, 35.35], [-5.94, 5.17, 35.34], [-3.38, 5.49, 34.85], [-1.71, 9.1, 34.89], [-3.71, 9.0, 34.53], [-7.07, 6.69, 34.5], [-5.22, 7.43, 34.21], [-3.51, 11.01, 34.23], [-2.93, 7.43, 33.43], [-4.62, 3.86, 33.44], [-4.39, 5.84, 33.15], [-1.1, 8.19, 33.19], [-4.72, 9.37, 32.82], [-6.46, 5.8, 32.77], [-2.61, 5.17, 32.08], [-2.27, 9.66, 32.21], [-4.03, 11.66, 31.64], [-4.47, 7.19, 31.65], [-1.9, 7.43, 31.13], [-4.98, 4.85, 31.29], [-2.27, 11.13, 30.84], [-5.47, 8.73, 30.97], [-3.76, 9.43, 30.45], [-6.83, 6.85, 30.46], [1.31, 4.48, 44.54], [-0.27, 0.81, 44.54], [-0.07, 2.76, 44.27], [3.11, 5.24, 44.26], [-0.36, 6.53, 43.92], [-2.02, 2.92, 43.93], [1.69, 2.27, 43.53], [2.13, 6.78, 43.53], [0.36, 8.78, 42.93], [-0.07, 4.26, 42.94], [2.41, 4.59, 42.36], [-0.49, 1.91, 42.37], [2.11, 8.12, 42.03], [-1.21, 5.74, 42.04], [0.62, 6.54, 41.68], [-2.29, 3.87, 41.68], [2.95, 6.54, 40.95], [1.23, 2.98, 40.95], [1.45, 4.98, 40.6], [0.16, 1.09, 40.61], [1.14, 8.49, 40.26], [-0.57, 4.93, 40.26], [3.21, 4.37, 39.76], [-0.93, 2.6, 39.77], [-2.74, 4.52, 39.1], [1.4, 6.33, 39.1], [3.97, 6.64, 38.62], [1.04, 3.97, 38.64], [-0.97, 3.92, 38.24], [0.28, 7.81, 38.23], [-2.51, 2.34, 37.95], [-0.78, 5.9, 37.95], [-0.2, 2.32, 37.19], [2.72, 5.0, 37.19], [2.91, 6.98, 36.89], [1.65, 3.09, 36.91], [-2.04, 4.26, 36.52], [0.9, 6.93, 36.5], [0.04, 0.14, 36.04], [0.54, 4.57, 36.04], [-1.3, 6.55, 35.35], [-1.74, 2.05, 35.35], [0.81, 2.4, 34.86], [2.49, 5.97, 34.91], [0.5, 5.9, 34.53], [-2.87, 3.55, 34.51], [-1.03, 4.36, 34.18], [0.69, 7.91, 34.25], [1.24, 4.3, 33.43], [-0.46, 0.75, 33.46], [-0.23, 2.74, 33.09], [3.1, 5.08, 33.19], [-0.5, 6.29, 32.82], [-2.23, 2.74, 32.75], [1.54, 2.0, 32.28], [1.91, 6.6, 32.36], [0.17, 8.55, 31.67], [-0.24, 3.99, 31.5], [2.28, 4.36, 31.26], [-0.7, 1.6, 31.17], [1.93, 7.97, 30.99], [-0.99, 5.71, 31.01], [0.67, 6.27, 30.39], [-2.86, 3.59, 30.41]], "largest_force_eV_per_A": 0.018}, "notes_on_the_results": {"warnings": ["Cu₂HgGeS₄'s bare levels, and so the dipole, are those of its partly filled plane, and may be far from a real surface's. So may the line-up, where the crystals hardly bond.", "The joined cell has rearranged, moving an atom of S in Cu₂HgGeS₄ by 2.7 Å, and another search could end elsewhere.", "The crystals have begun to react or mix, and the values include that. These atoms have lost at least half of their shortest bonds to their own crystal, and are bonded to the other: 1 Cu of Cu₂HgGeS₄ (from S to C), 1 S of Cu₂HgGeS₄ (from Cu to Cr) and 1 Cr of Cr₃C (from C to S)."]}, "run_times": ["structure search with the learned potential PET-MAD and D3 (224 atoms): 920 s on 16 vCPUs (AMD EPYC).", "r²SCAN+rVV10 potentials and edges of a bulk crystal in our DFT code (8 atoms): 6 s on 16 vCPUs (AMD EPYC).", "HSE06 band edges of a bulk crystal in our DFT code (8 atoms): 14 s on 16 vCPUs (AMD EPYC).", "r²SCAN+rVV10 relaxation of a slab in our DFT code, 5 runs (96 to 224 atoms): 121 to 1,309 s each on 16 vCPUs (Intel Xeon).", "r²SCAN+rVV10 single point of a slab in our DFT code, 2 runs (224 atoms): 407 to 456 s each on 60 vCPUs (AMD EPYC).", "r²SCAN+rVV10 single point of a slab in our DFT code, 3 runs (96 to 128 atoms): 208 to 258 s each on 16 vCPUs (Intel Xeon)."]}